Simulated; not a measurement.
{"material": "Cmcm SnSe(010) on Pnnm RuSb₂(101)", "family": "junctions of semiconductors and insulators", "design": {"substrate": "RuSb2", "film": "SnSe Cmcm", "fit": 1}, "method": "One abrupt interface between two stoichiometric slabs in vacuum, at 0 K, with the film strained to the substrate. Indices are on the axes of each space group's standard setting. Each crystal was relaxed beforehand in r²SCAN+rVV10 in VASP. The learned potential PET-MAD ranked its faces and endings, and with D3 chose the arrangement, and but for magnetic metals and some other magnets set the film's thinning and inner displacements and each slab's far face, which DFT holds as they are. r²SCAN+rVV10 in our DFT code (PAW, 480 eV, dipole correction) relaxed up to 6 Å on each side of the interface, and the same atoms of each slab alone, for up to three pairs of endings. The values are those of the pair with the highest work of separation less the cost of its two cuts, which is the potential's less what the bare slabs gain in DFT. Band edges are those of the unstrained bulk crystals in HSE06, plus any spin–orbit shift from r²SCAN in VASP, lined up by the atoms' potentials in each slab's middle, and followed to the interface along any field there.", "check_against_measurements": {"summary": "The valence offsets were compared with published measurements on 103 pairs, whatever face was measured, and the conduction offsets on 40, many of them derived from measured gaps. They were 0.91 and 0.93 eV off (root mean square). Half of the valence offsets were within 0.38 eV, but 19 missed by over 1 eV, and the worst by 3.9 eV. Sorted afterwards, those with a face that is said to be made neutral by a partly filled plane, or with a warning of a field, did no better than predicting no change, and those with a gap of over 6 eV were about 1.2 eV off. The work and the dipole are unchecked. About a fifth of the library was added after this comparison: most of its magnets, ordered alloys and semimetals, every crystal of over 24 atoms, and those with Pr, Nd or a noble gas.", "properties": {"valence offset": {"bar": "missed, with a mean error in a change of 0.92 eV, against a bar of 0.35 and 1.76 for predicting no change", "least_change_taken_as_resolved": "0.95 eV"}, "conduction offset": {"bar": "missed, with a mean error in a change of 0.70 eV, against a bar of 0.35 and 1.42 for predicting no change", "least_change_taken_as_resolved": "0.95 eV"}}}, "known_limit": "Our DFT code often warns that a k-mesh, which is shifted off Γ, lacks the crystal's symmetry. For 107 bulk crystals with that warning, the HSE06 gaps were within 0.1 eV of VASP's. Its effect on the slabs is untested.", "warnings": ["Nothing tests how far the two crystals would react in time, or whether this interface could be grown. Other faces, endings or oxygen contents can give very different values."], "caution": "Some of these results are doubtful; see the notes after them.", "substrate": {"formula": "RuSb2", "space_group": "Pnnm", "lattice_lengths_A": [5.96, 6.696, 3.201], "face": "(101)", "cells_in_the_ending": 1, "outer_planes_before_relaxing": "Sb₂, Ru₂ at 0.5 Å, Sb₂ at 1.0 Å, Sb₂ at 2.8 Å", "on_the_relaxed_bare_face": "each element's outermost atom lies at a depth of 0.0 Å for Sb and 0.6 Å for Ru", "hse06_gap_eV": 0.52, "r2scan_rvv10_gap_without_spin_orbit_coupling_eV": 0.17, "spin_orbit_coupling_included": true, "bare_ionisation_energy_eV": 4.9, "bare_electron_affinity_eV": 4.38}, "film": {"formula": "SnSe", "space_group": "Cmcm", "lattice_lengths_A": [4.255, 11.738, 4.228], "face": "(010)", "cells_in_the_ending": 1, "outer_planes_before_relaxing": "SnSe, SnSe at 2.8 Å", "on_the_relaxed_bare_face": "each element's outermost atom lies at a depth of 0.0 Å for Sn and 0.2 Å for Se", "note": "The lattice lengths are the unstrained crystal's, and the bare levels the strained film's.", "hse06_gap_eV": 0.49, "r2scan_rvv10_gap_without_spin_orbit_coupling_eV": 0.32, "spin_orbit_coupling_included": true, "bare_ionisation_energy_eV": 4.45, "bare_electron_affinity_eV": 3.97}, "fit": "5 cells of SnSe(010) on 2 of RuSb₂(101), with [201] along [1-1-1], in 90.6 Å² and 176 atoms; the film is strained by +0.7% and +0.0% in the plane and +0.1% along its normal", "values": {"valence_offset_eV": -0.3, "conduction_offset_eV": -0.33, "work_of_separation_J_per_m2": 0.86, "shortest_distance_across_A": 2.61, "interface_dipole_eV": -0.74, "alignment": "staggered (type II), with the lower conduction edge in SnSe and the higher valence edge in RuSb₂"}, "standard_errors": {"valence_offset_eV": 0.2, "conduction_offset_eV": 0.2, "interface_dipole_eV": 0.2}, "definitions": {"valence_offset_eV": "The film's valence edge less the substrate's.", "conduction_offset_eV": "The film's conduction edge less the substrate's.", "work_of_separation_J_per_m2": "The energy to part the interface into two relaxed slabs, with the film still strained.", "shortest_distance_across_A": "The shortest distance between an atom of the substrate and one of the film.", "interface_dipole_eV": "How far joining raises the film's levels against the substrate's, from where a common vacuum level puts them.", "standard_errors": "Rough allowances for tied endings, a field in a slab, charge in r²SCAN's bands or a semimetal's gap on the k-mesh. They aren't statistical, and leave out the method's own error."}, "search": ["the learned potential PET-MAD, with D3's dispersion, relaxed 32 placings, and has a work of separation of 0.89 J/m² for this one", "RuSb₂ ends, before relaxing and in one cell of its face, in Sb₂, Ru₂ at 0.5 Å, Sb₂ at 1.0 Å, Sb₂ at 2.8 Å", "SnSe ends, before relaxing and in one cell of its face, in SnSe, SnSe at 2.8 Å"], "other_endings": [], "bonding": "shortest distance across 2.61 Å (Se–Ru, the film's atom first); contacts within 1.17 times their covalent radii and 0.7 Å of both atoms' shortest: Se–Ru 2.2 per nm² at 2.61–2.69 Å, Sn–Ru 2.2 per nm² at 2.68–2.70 Å, Sn–Sb 2.2 per nm² at 2.86–2.97 Å, Se–Sb 1.1 per nm² at 2.91 Å", "structure": {"cell_A": [[6.696, 6.765, 0.0], [-6.696, 6.765, 0.0], [0.0, 0.0, 57.6]], "symbols": "Sb Sb Ru Ru Sb Sb Sb Sb Ru Ru Sb Sb Sb Sb Ru Ru Sb Sb Sb Sb Ru Ru Sb Sb Sb Sb Ru Ru Sb Sb Sb Sb Ru Ru Sb Sb Sb Sb Ru Ru Sb Sb Sb Sb Ru Ru Sb Sb Sb Sb Ru Ru Sb Sb Sb Sb Ru Ru Sb Sb Sb Sb Ru Ru Sb Sb Sb Sb Ru Ru Sb Sb Sb Sb Ru Ru Sb Sb Sb Sb Ru Ru Sb Sb Sb Sb Ru Ru Sb Sb Sb Sb Ru Ru Sb Sb Sn Se Se Sn Sn Se Se Sn Sn Se Se Sn Sn Se Se Sn Sn Se Se Sn Sn Se Se Sn Sn Se Se Sn Sn Se Se Sn Sn Se Se Sn Sn Se Se Sn Sn Se Se Sn Sn Se Se Sn Sn Se Se Sn Sn Se Se Sn Sn Se Se Sn Sn Se Se Sn Sn Se Se Sn Sn Se Se Sn Sn Se Se Sn Sn Se Se Sn", "substrate_atoms": 96, "positions_from_the_learned_potential_A": [[2.38, 2.92, 6.85], [0.98, 6.3, 6.86], [0.08, 3.94, 7.41], [-3.42, 7.33, 7.41], [4.32, 4.94, 7.62], [-0.96, 8.31, 7.63], [-4.3, 8.15, 9.65], [0.96, 4.75, 9.65], [-0.01, 2.31, 10.14], [3.36, 5.7, 10.14], [-2.39, 10.07, 10.6], [5.75, 6.68, 10.6], [2.4, 6.62, 12.42], [0.95, 3.24, 12.42], [-0.0, 0.81, 12.93], [3.35, 4.19, 12.93], [-2.4, 8.53, 13.44], [-0.95, 11.91, 13.44], [2.4, 5.1, 15.24], [0.95, 1.72, 15.24], [-0.0, 6.06, 15.75], [-3.35, 9.44, 15.75], [-2.4, 7.02, 16.26], [-0.95, 10.4, 16.26], [2.4, 3.59, 18.06], [-5.75, 6.97, 18.06], [0.0, 4.54, 18.57], [-3.35, 7.93, 18.57], [4.3, 5.5, 19.08], [-0.95, 8.88, 19.08], [-4.3, 8.84, 20.88], [0.95, 5.46, 20.88], [-0.0, 3.03, 21.39], [3.35, 6.41, 21.39], [-2.4, 10.75, 21.9], [-0.95, 7.37, 21.9], [-4.3, 7.32, 23.7], [0.95, 3.92, 23.7], [-0.0, 1.52, 24.21], [3.34, 4.91, 24.2], [-2.41, 9.24, 24.66], [5.76, 5.85, 24.71], [2.41, 5.8, 26.55], [0.95, 2.38, 26.58], [-0.01, 13.5, 27.01], [3.35, 3.4, 26.92], [-2.39, 7.77, 27.43], [-0.97, 11.07, 27.42], [2.38, 9.69, 6.85], [-5.72, 6.3, 6.86], [0.08, 10.71, 7.41], [3.27, 7.33, 7.41], [-2.37, 4.94, 7.62], [-0.96, 1.55, 7.63], [2.39, 8.15, 9.65], [0.96, 11.52, 9.65], [-0.01, 9.07, 10.14], [-3.33, 5.7, 10.14], [-2.39, 3.31, 10.6], [-0.95, 6.68, 10.6], [-4.3, 6.62, 12.42], [0.95, 10.0, 12.42], [0.0, 7.57, 12.93], [-3.35, 4.19, 12.93], [4.3, 8.53, 13.44], [-0.95, 5.15, 13.44], [-4.3, 5.1, 15.24], [0.95, 8.49, 15.24], [-0.0, 12.82, 15.75], [3.35, 9.44, 15.75], [4.3, 7.02, 16.26], [-0.95, 3.63, 16.26], [2.4, 10.35, 18.06], [0.95, 6.97, 18.06], [0.0, 11.31, 18.57], [3.35, 7.93, 18.57], [-2.4, 5.5, 19.08], [-0.95, 2.12, 19.08], [2.4, 8.84, 20.88], [0.95, 12.22, 20.88], [0.0, 9.79, 21.39], [-3.35, 6.41, 21.39], [-2.4, 3.99, 21.9], [5.75, 7.37, 21.9], [2.41, 7.32, 23.7], [0.95, 10.7, 23.7], [0.01, 8.28, 24.2], [-3.35, 4.92, 24.21], [-2.41, 2.49, 24.69], [-0.92, 5.86, 24.72], [-4.29, 5.81, 26.57], [0.97, 9.18, 26.53], [0.01, 6.81, 27.03], [-3.34, 3.43, 26.96], [4.31, 7.75, 27.43], [-0.95, 4.36, 27.38], [1.41, 8.58, 50.75], [-1.2, 7.46, 50.5], [1.47, 8.8, 48.05], [-1.28, 7.18, 47.8], [0.96, 6.88, 44.84], [-0.38, 9.59, 44.6], [0.96, 6.89, 42.14], [-0.38, 9.59, 41.9], [1.63, 8.91, 38.97], [-1.05, 7.56, 38.73], [1.63, 8.91, 36.26], [-1.05, 7.56, 36.02], [0.82, 6.1, 33.48], [-1.81, 5.16, 32.89], [0.72, 6.84, 29.55], [-0.45, 9.31, 30.07], [0.07, 4.52, 50.75], [-2.54, 3.4, 50.5], [0.13, 4.74, 48.05], [-2.62, 3.12, 47.8], [-0.38, 2.83, 44.84], [-1.72, 5.53, 44.6], [-0.38, 2.83, 42.14], [-1.72, 5.53, 41.9], [0.29, 4.85, 38.97], [-2.39, 3.5, 38.73], [0.29, 4.86, 36.26], [-2.39, 3.5, 36.02], [-0.37, 2.17, 32.99], [3.42, 8.06, 32.71], [-0.34, 2.61, 30.34], [-1.84, 5.07, 30.19], [5.43, 7.22, 50.75], [2.82, 6.11, 50.5], [5.49, 7.45, 48.05], [2.73, 5.83, 47.8], [4.98, 5.53, 44.84], [3.64, 8.24, 44.6], [4.98, 5.53, 42.14], [3.64, 8.24, 41.9], [5.64, 7.56, 38.97], [2.97, 6.21, 38.73], [5.65, 7.56, 36.26], [2.97, 6.21, 36.02], [4.76, 4.98, 33.18], [2.22, 3.91, 32.73], [4.73, 5.42, 30.51], [3.19, 7.96, 30.06], [-2.61, 9.93, 50.75], [1.48, 2.05, 50.5], [-2.54, 10.15, 48.05], [1.39, 1.77, 47.8], [-3.06, 8.24, 44.84], [2.3, 4.18, 44.6], [-3.06, 8.24, 42.14], [2.3, 4.18, 41.9], [-2.39, 10.27, 38.97], [1.63, 2.15, 38.73], [-2.39, 10.27, 36.26], [1.63, 2.15, 36.02], [-3.26, 7.64, 33.05], [-5.67, 6.49, 32.34], [-2.93, 8.01, 30.28], [2.58, 3.74, 29.49], [-3.95, 5.87, 50.75], [0.14, 11.52, 50.5], [-3.88, 6.09, 48.05], [0.05, 11.24, 47.8], [2.3, 10.94, 44.84], [-5.74, 6.88, 44.6], [2.3, 10.94, 42.14], [-5.74, 6.89, 41.9], [-3.73, 6.21, 38.97], [0.29, 11.62, 38.73], [-3.73, 6.21, 36.26], [0.29, 11.62, 36.02], [2.08, 10.37, 33.52], [-0.4, 9.36, 32.79], [2.55, 10.54, 29.43], [-6.43, 6.8, 29.62]], "relaxed_positions_A": [[2.38, 2.92, 6.85], [0.98, 6.3, 6.86], [0.08, 3.94, 7.41], [-3.42, 7.33, 7.41], [4.32, 4.94, 7.62], [-0.96, 8.31, 7.63], [-4.3, 8.15, 9.65], [0.96, 4.75, 9.65], [-0.01, 2.31, 10.14], [3.36, 5.7, 10.14], [-2.39, 10.07, 10.6], [5.75, 6.68, 10.6], [2.4, 6.62, 12.42], [0.95, 3.24, 12.42], [0.0, 0.81, 12.93], [3.35, 4.19, 12.93], [-2.4, 8.53, 13.44], [-0.95, 11.91, 13.44], [2.4, 5.1, 15.24], [0.95, 1.72, 15.24], [0.0, 6.06, 15.75], [-3.35, 9.44, 15.75], [-2.4, 7.02, 16.26], [-0.95, 10.4, 16.26], [2.4, 3.59, 18.06], [-5.75, 6.97, 18.06], [0.0, 4.54, 18.57], [-3.35, 7.93, 18.57], [4.3, 5.5, 19.08], [-0.95, 8.88, 19.08], [-4.3, 8.84, 20.88], [0.95, 5.46, 20.88], [0.0, 3.03, 21.39], [3.35, 6.41, 21.39], [-2.4, 10.75, 21.9], [-0.95, 7.37, 21.9], [-4.32, 7.32, 23.69], [0.95, 3.92, 23.72], [-0.01, 1.52, 24.21], [3.33, 4.91, 24.19], [-2.41, 9.23, 24.65], [5.74, 5.85, 24.67], [2.4, 5.77, 26.57], [0.96, 2.34, 26.63], [-0.04, 13.49, 26.97], [3.36, 3.38, 26.9], [-2.41, 7.77, 27.43], [-1.0, 11.09, 27.39], [2.38, 9.69, 6.85], [-5.72, 6.3, 6.86], [0.08, 10.71, 7.41], [3.27, 7.33, 7.41], [-2.37, 4.94, 7.62], [-0.96, 1.55, 7.63], [2.39, 8.15, 9.65], [0.96, 11.52, 9.65], [-0.01, 9.07, 10.14], [-3.33, 5.7, 10.14], [-2.39, 3.31, 10.6], [-0.95, 6.68, 10.6], [-4.3, 6.62, 12.42], [0.95, 10.0, 12.42], [0.0, 7.57, 12.93], [-3.35, 4.19, 12.93], [4.3, 8.53, 13.44], [-0.95, 5.15, 13.44], [-4.3, 5.1, 15.24], [0.95, 8.49, 15.24], [0.0, 12.82, 15.75], [3.35, 9.44, 15.75], [4.3, 7.02, 16.26], [-0.95, 3.63, 16.26], [2.4, 10.35, 18.06], [0.95, 6.97, 18.06], [0.0, 11.31, 18.57], [3.35, 7.93, 18.57], [-2.4, 5.5, 19.08], [-0.95, 2.12, 19.08], [2.4, 8.84, 20.88], [0.95, 12.22, 20.88], [0.0, 9.79, 21.39], [-3.35, 6.41, 21.39], [-2.4, 3.99, 21.9], [5.75, 7.37, 21.9], [2.4, 7.31, 23.7], [0.95, 10.7, 23.7], [0.01, 8.28, 24.21], [-3.36, 4.92, 24.22], [-2.42, 2.49, 24.71], [-0.94, 5.87, 24.73], [-4.33, 5.78, 26.56], [0.96, 9.16, 26.55], [0.01, 6.8, 27.04], [-3.35, 3.43, 27.01], [4.32, 7.75, 27.44], [-0.97, 4.37, 27.41], [1.41, 8.42, 50.8], [-1.21, 7.3, 50.55], [1.47, 8.64, 48.1], [-1.29, 7.02, 47.85], [0.95, 6.72, 44.89], [-0.38, 9.43, 44.65], [0.96, 6.72, 42.18], [-0.39, 9.43, 41.95], [1.62, 8.75, 39.01], [-1.05, 7.4, 38.77], [1.63, 8.75, 36.31], [-1.06, 7.4, 36.07], [0.88, 6.07, 33.44], [-1.78, 5.16, 32.92], [0.76, 6.72, 29.63], [-0.47, 9.16, 30.01], [0.07, 4.36, 50.8], [-2.55, 3.24, 50.55], [0.13, 4.58, 48.1], [-2.63, 2.96, 47.85], [-0.39, 2.66, 44.89], [-1.72, 5.37, 44.65], [-0.38, 2.66, 42.18], [-1.73, 5.37, 41.95], [0.28, 4.69, 39.01], [-2.39, 3.34, 38.77], [0.29, 4.69, 36.31], [-2.39, 3.34, 36.07], [-0.43, 2.07, 33.09], [3.36, 7.98, 32.74], [-0.38, 2.43, 30.46], [-1.76, 4.87, 30.23], [5.42, 7.06, 50.8], [2.81, 5.94, 50.55], [5.49, 7.28, 48.1], [2.73, 5.67, 47.85], [4.97, 5.37, 44.89], [3.63, 8.08, 44.65], [4.97, 5.37, 42.18], [3.63, 8.08, 41.95], [5.64, 7.4, 39.01], [2.96, 6.05, 38.77], [5.64, 7.4, 36.31], [2.96, 6.05, 36.07], [4.75, 4.94, 33.17], [2.2, 3.84, 32.86], [4.74, 5.33, 30.5], [3.26, 7.84, 30.1], [-2.61, 9.77, 50.8], [1.47, 1.88, 50.55], [-2.55, 9.99, 48.1], [1.39, 1.61, 47.85], [-3.07, 8.08, 44.89], [2.29, 4.02, 44.65], [-3.06, 8.08, 42.18], [2.29, 4.02, 41.95], [-2.4, 10.11, 39.01], [1.62, 1.99, 38.77], [-2.39, 10.11, 36.31], [1.62, 1.99, 36.07], [-3.24, 7.6, 33.06], [-5.68, 6.46, 32.81], [-3.0, 7.89, 30.28], [2.55, 3.73, 29.46], [-3.95, 5.71, 50.8], [0.13, 11.36, 50.55], [-3.89, 5.93, 48.1], [0.05, 11.08, 47.85], [2.29, 10.78, 44.89], [-5.74, 6.72, 44.65], [2.3, 10.78, 42.18], [-5.74, 6.72, 41.95], [-3.73, 6.05, 39.01], [0.29, 11.46, 38.77], [-3.73, 6.05, 36.31], [0.28, 11.46, 36.07], [2.01, 10.42, 33.42], [-0.4, 9.35, 32.78], [2.57, 10.47, 29.48], [-6.27, 6.62, 29.61]], "largest_force_eV_per_A": 0.054}, "notes_on_the_results": {"warnings": ["The slab of RuSb₂ carries a field, by which its levels are put 0.14 eV lower at the interface than in its middle. The values are less sure for that.", "Alone, the slab of RuSb₂ has states deep in its gap, as a face that isn't fully reconstructed does. Its bare levels, the dipole and the work may therefore be far from a real surface's, and so may the line-up where the crystals hardly bond.", "In r²SCAN's narrower gaps the two crystals' bands overlap, so charge that passes between them may make the offsets too small."]}, "run_times": ["structure search with the learned potential PET-MAD and D3 (176 atoms): 266 s on 16 vCPUs (AMD EPYC).", "r²SCAN+rVV10 potentials and edges of a bulk crystal in our DFT code, 2 runs (4 to 6 atoms): 5 to 6 s each on 16 vCPUs (AMD EPYC).", "HSE06 band edges of a bulk crystal in our DFT code, 2 runs (4 to 6 atoms): 9 to 38 s each on 16 vCPUs (AMD EPYC, Intel Xeon).", "r²SCAN+rVV10 relaxation of a slab in our DFT code, 3 runs (80 to 176 atoms): 91 to 2,105 s each on 16 vCPUs (AMD EPYC, Intel Xeon).", "r²SCAN+rVV10 single point of a slab in our DFT code, 3 runs (80 to 176 atoms): 53 to 473 s each on 16 vCPUs (AMD EPYC, Intel Xeon)."]}